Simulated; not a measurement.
{"series": "Single impacts of Kr at 25 eV on amorphous SiO₂ with 1.4 free OH per nm², along the normal", "what_changes": "the aim", "about": "These values are gathered from the members' own records, and the series may have further members that aren't given here. A pair of members is compared in the methods that have both. The methods disagree on it if two put it in opposite orders, each by more than any stated margin, and it's otherwise too close to tell if one is within that margin. Signs are counted likewise. A percentage is null where the mean size is within the margin. Agreement between methods doesn't show that they're right.", "quantities": [{"quantity": "the projectile's greatest depth beneath the host's highest atom, in Å", "methods_and_checks": ["Each value is from one trajectory of a neutral atom into a slab at rest, by Born–Oppenheimer dynamics in VASP in the functional that is named. It hasn't been checked against measurements."], "members": [{"member": "a point 0.1 Å from the highest Si atom", "note": "Its own record lists a doubt.", "r²SCAN": -0.25}, {"member": "point 1 of an evenly scattered sequence", "note": "Its own record lists a doubt.", "r²SCAN": 3.72}]}, {"quantity": "the greatest kinetic energy of any of the slab's atoms, in eV", "methods_and_checks": ["Each value is from one trajectory of a neutral atom into a slab at rest, by Born–Oppenheimer dynamics in VASP in the functional that is named. It hasn't been checked against measurements."], "members": [{"member": "a point 0.1 Å from the highest Si atom", "note": "Its own record lists a doubt.", "r²SCAN": 4.39}, {"member": "point 1 of an evenly scattered sequence", "note": "Its own record lists a doubt.", "r²SCAN": 6.68}]}, {"quantity": "the potential energy at the step with the greatest force on the projectile, in eV", "methods_and_checks": ["Single points in VASP on structures from one r²SCAN trajectory for each member, counted from the slab at rest and the projectile far away. All the methods share those structures, and what an impact leaves is partly chance, so their agreement doesn't make a jump between members a trend. No such energy has been checked against a measurement."], "members": [{"member": "a point 0.1 Å from the highest Si atom", "note": "Its own record lists a doubt.", "r²SCAN": 10.78, "r²SCAN+rVV10": 10.63, "PBEsol": 10.22, "RPBE": 11.34}, {"member": "point 1 of an evenly scattered sequence", "note": "Its own record lists a doubt.", "r²SCAN": 6.01, "r²SCAN+rVV10": 5.88, "PBEsol": 5.63, "RPBE": 6.48}], "agreement": {"margin": 0.2, "all methods": {"on_each_member's_sign": {"agree": 2, "disagree": 0}, "on_each_pair's_order": {"agree": 1, "disagree": 0}}, "r²SCAN+rVV10 against r²SCAN": {"on_each_member's_sign": {"agree": 2, "disagree": 0}, "on_each_pair's_order": {"agree": 1, "disagree": 0}, "mean_difference": -0.14, "mean_absolute_difference_as_percent_of_the_mean_size": 1.7, "mean_absolute_difference_in_changes_between_members_as_percent_of_their_mean_size": 0.4}, "PBEsol against r²SCAN": {"on_each_member's_sign": {"agree": 2, "disagree": 0}, "on_each_pair's_order": {"agree": 1, "disagree": 0}, "mean_difference": -0.47, "mean_absolute_difference_as_percent_of_the_mean_size": 5.6, "mean_absolute_difference_in_changes_between_members_as_percent_of_their_mean_size": 3.8}, "RPBE against r²SCAN": {"on_each_member's_sign": {"agree": 2, "disagree": 0}, "on_each_pair's_order": {"agree": 1, "disagree": 0}, "mean_difference": 0.515, "mean_absolute_difference_as_percent_of_the_mean_size": 6.1, "mean_absolute_difference_in_changes_between_members_as_percent_of_their_mean_size": 1.9}}}, {"quantity": "the lasting energy of the relaxed slab and of all that left it, in eV", "methods_and_checks": ["Single points in VASP on structures from one r²SCAN trajectory for each member, counted from the slab at rest and the projectile far away. All the methods share those structures, and what an impact leaves is partly chance, so their agreement doesn't make a jump between members a trend. No such energy has been checked against a measurement. The periodic cells are small, which can change what leaves and the damage. Such cells were tested against much larger ones with Ar, on a learned potential. Where either cell lost an atom off its top, both lost as many in about 70%. The counts of broken bonds differed by 28% of their mean. Bonds are judged by distance."], "members": [{"member": "a point 0.1 Å from the highest Si atom", "note": "Its own record lists a doubt.", "r²SCAN": 3.68, "r²SCAN+rVV10": 3.44, "PBEsol": 3.41, "RPBE": 4.13}, {"member": "point 1 of an evenly scattered sequence", "note": "Its own record lists a doubt.", "r²SCAN": -0.1, "r²SCAN+rVV10": -0.23, "PBEsol": -0.02, "RPBE": 0.08}], "agreement": {"margin": 0.3, "all methods": {"on_each_member's_sign": {"agree": 1, "disagree": 0, "too_close_to_tell": 1}, "on_each_pair's_order": {"agree": 1, "disagree": 0}}, "r²SCAN+rVV10 against r²SCAN": {"on_each_member's_sign": {"agree": 1, "disagree": 0, "too_close_to_tell": 1}, "on_each_pair's_order": {"agree": 1, "disagree": 0}, "mean_difference": -0.185, "mean_absolute_difference_as_percent_of_the_mean_size": 9.8, "mean_absolute_difference_in_changes_between_members_as_percent_of_their_mean_size": 2.9}, "PBEsol against r²SCAN": {"on_each_member's_sign": {"agree": 1, "disagree": 0, "too_close_to_tell": 1}, "on_each_pair's_order": {"agree": 1, "disagree": 0}, "mean_difference": -0.095, "mean_absolute_difference_as_percent_of_the_mean_size": 9.3, "mean_absolute_difference_in_changes_between_members_as_percent_of_their_mean_size": 9.3}, "RPBE against r²SCAN": {"on_each_member's_sign": {"agree": 1, "disagree": 0, "too_close_to_tell": 1}, "on_each_pair's_order": {"agree": 1, "disagree": 0}, "mean_difference": 0.315, "mean_absolute_difference_as_percent_of_the_mean_size": 16.7, "mean_absolute_difference_in_changes_between_members_as_percent_of_their_mean_size": 7.1}}}]}